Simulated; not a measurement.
{"material": "P2₁/c Ca₃WO₆(001) on F-43m CuCl(110)", "family": "junctions of semiconductors and insulators", "design": {"substrate": "CuCl", "film": "Ca3WO6", "fit": 1}, "method": "One abrupt interface between two stoichiometric slabs in vacuum, at 0 K, with the film strained to the substrate. Indices are on the axes of each space group's standard setting. Each crystal was relaxed beforehand in r²SCAN+rVV10 in VASP. The learned potential PET-MAD ranked its faces and endings, and with D3 chose the arrangement, and but for magnetic metals and some other magnets set the film's thinning and inner displacements and each slab's far face, which DFT holds as they are. r²SCAN+rVV10 in our DFT code (PAW, 480 eV, dipole correction) relaxed up to 6 Å on each side of the interface, and the same atoms of each slab alone, for up to three pairs of endings. The values are those of the pair with the highest work of separation less the cost of its two cuts, which is the potential's less what the bare slabs gain in DFT. Band edges are those of the unstrained bulk crystals in HSE06, plus any spin–orbit shift from r²SCAN in VASP, lined up by the atoms' potentials in each slab's middle, and followed to the interface along any field there.", "check_against_measurements": {"summary": "The valence offsets were compared with published measurements on 103 pairs, whatever face was measured, and the conduction offsets on 40, many of them derived from measured gaps. They were 0.91 and 0.93 eV off (root mean square). Half of the valence offsets were within 0.38 eV, but 19 missed by over 1 eV, and the worst by 3.9 eV. Sorted afterwards, those with a face that is said to be made neutral by a partly filled plane, or with a warning of a field, did no better than predicting no change, and those with a gap of over 6 eV were about 1.2 eV off. The work and the dipole are unchecked. About a fifth of the library was added after this comparison: most of its magnets, ordered alloys and semimetals, every crystal of over 24 atoms, and those with Pr, Nd or a noble gas.", "properties": {"valence offset": {"bar": "missed, with a mean error in a change of 0.92 eV, against a bar of 0.35 and 1.76 for predicting no change", "least_change_taken_as_resolved": "0.95 eV"}, "conduction offset": {"bar": "missed, with a mean error in a change of 0.70 eV, against a bar of 0.35 and 1.42 for predicting no change", "least_change_taken_as_resolved": "0.95 eV"}}}, "known_limit": "Our DFT code often warns that a k-mesh, which is shifted off Γ, lacks the crystal's symmetry. For 107 bulk crystals with that warning, the HSE06 gaps were within 0.1 eV of VASP's. Its effect on the slabs is untested.", "warnings": ["Nothing tests how far the two crystals would react in time, or whether this interface could be grown. Other faces, endings or oxygen contents can give very different values."], "caution": "Some of these results are doubtful; see the notes after them.", "substrate": {"formula": "CuCl", "space_group": "F-43m", "lattice_lengths_A": [5.329, 5.329, 5.329], "face": "(110)", "cells_in_the_ending": 1, "outer_planes_before_relaxing": "CuCl, CuCl at 1.9 Å", "on_the_relaxed_bare_face": "each element's outermost atom lies at a depth of 0.0 Å for Cl and 1.1 Å for Cu", "hse06_gap_eV": 2.36, "r2scan_rvv10_gap_without_spin_orbit_coupling_eV": 0.94, "spin_orbit_coupling_included": true, "bare_ionisation_energy_eV": 5.91, "bare_electron_affinity_eV": 3.55}, "film": {"formula": "Ca3WO6", "space_group": "P2_1/c", "lattice_lengths_A": [5.518, 5.811, 9.664], "face": "(001)", "cells_in_the_ending": 1, "outer_planes_before_relaxing": "Ca₂O, O at 0.4 Å, O₂ at 1.7 Å, CaW at 2.2 Å", "on_the_relaxed_bare_face": "each element's outermost atom lies at a depth of 0.0 Å for O, 0.3 Å for Ca and 2.2 Å for W", "note": "The lattice lengths are the unstrained crystal's, and the bare levels the strained film's.", "hse06_gap_eV": 4.62, "r2scan_rvv10_gap_without_spin_orbit_coupling_eV": 3.63, "spin_orbit_coupling_included": true, "bare_ionisation_energy_eV": 5.81, "bare_electron_affinity_eV": 1.19}, "fit": "2 cells of Ca₃WO₆(001) on 3 of CuCl(110), with [100] along [001], in 60.2 Å² and 172 atoms; the film is strained by −2.7% and −3.4% in the plane and +2.7% along its normal", "values": {"valence_offset_eV": -1.38, "conduction_offset_eV": 0.87, "work_of_separation_J_per_m2": 1.13, "shortest_distance_across_A": 1.81, "interface_dipole_eV": -1.49, "alignment": "straddling (type I), with the lower conduction edge in CuCl and the higher valence edge in CuCl"}, "standard_errors": {}, "definitions": {"valence_offset_eV": "The film's valence edge less the substrate's.", "conduction_offset_eV": "The film's conduction edge less the substrate's.", "work_of_separation_J_per_m2": "The energy to part the interface into two relaxed slabs, with the film still strained.", "shortest_distance_across_A": "The shortest distance between an atom of the substrate and one of the film.", "interface_dipole_eV": "How far joining raises the film's levels against the substrate's, from where a common vacuum level puts them."}, "search": ["the learned potential PET-MAD, with D3's dispersion, relaxed 32 placings of 2 pairs of endings, and has a work of separation of 1.18 J/m² for this one", "CuCl ends, before relaxing and in one cell of its face, in CuCl, CuCl at 1.9 Å", "Ca₃WO₆ ends, before relaxing and in one cell of its face, in Ca₂O, O at 0.4 Å, O₂ at 1.7 Å, CaW at 2.2 Å"], "other_endings": ["in the same DFT with Ca₃WO₆ ending in O₂, CaW at 0.6 Å, O₂ at 1.1 Å, Ca₂O at 2.5 Å, which ranks 0.44 J/m² behind: valence offset −2.15 eV, conduction offset +0.11 eV, dipole −1.41 eV and work of separation 0.69 J/m², with a bare ionisation energy of 6.65 eV for Ca₃WO₆ and O–Cu nearest across (its joined cell's furthest atom, of Cu, moved 1.41 Å; less sure, for a rearranged joined cell)"], "bonding": "shortest distance across 1.81 Å (O–Cu, the film's atom first); contacts within 1.17 times their covalent radii and 0.7 Å of both atoms' shortest: O–Cu 3.3 per nm² at 1.81 Å, Ca–Cl 8.3 per nm² at 2.77–3.01 Å", "structure": {"cell_A": [[0.0, 5.329, 0.0], [-11.305, 0.0, 0.0], [0.0, 0.0, 56.0]], "symbols": "Cu Cl Cu Cl Cu Cl Cu Cl Cu Cl Cu Cl Cu Cl Cu Cl Cu Cl Cu Cl Cu Cl Cu Cl Cu Cl Cu Cl Cu Cl Cu Cl Cu Cl Cu Cl Cu Cl Cu Cl Cu Cl Cu Cl Cu Cl Cu Cl Cu Cl Cu Cl Cu Cl Cu Cl Cu Cl Cu Cl Cu Cl Cu Cl Cu Cl Cu Cl Cu Cl Cu Cl O O Ca W O O O Ca Ca O O O Ca W O O O Ca Ca O O O Ca W O O O Ca Ca O O O Ca W O O O Ca Ca O O O Ca W O O O Ca Ca O O O Ca W O O O Ca Ca O O O Ca W O O O Ca Ca O O O Ca W O O O Ca Ca O O O Ca W O O O Ca Ca O O O Ca W O O O Ca Ca O", "substrate_atoms": 72, "positions_from_the_learned_potential_A": [[-5.64, 2.87, 7.98], [-7.52, 3.62, 6.91], [-7.52, 4.48, 8.95], [-5.65, 0.84, 9.05], [-5.66, 2.54, 10.52], [-7.54, 3.78, 11.09], [-7.54, 0.0, 12.78], [-5.65, 1.33, 12.78], [-5.65, 2.66, 14.66], [-7.54, 4.0, 14.66], [-7.54, 0.0, 16.54], [-5.65, 1.33, 16.54], [-5.65, 2.66, 18.43], [-7.54, 4.0, 18.43], [-7.54, 0.0, 20.31], [-5.65, 1.33, 20.31], [-5.65, 2.66, 22.2], [-7.54, 4.0, 22.2], [-7.49, 0.48, 24.04], [-5.42, 1.2, 23.98], [-6.25, 2.03, 25.96], [-7.55, 3.88, 25.73], [-7.93, 3.45, 27.83], [-5.73, 1.13, 27.88], [-1.87, 2.87, 7.98], [-3.76, 3.62, 6.91], [-3.75, 4.48, 8.95], [-1.88, 0.84, 9.05], [-1.89, 2.54, 10.52], [-3.77, 3.78, 11.09], [-3.77, 0.0, 12.78], [-1.88, 1.33, 12.78], [-1.88, 2.66, 14.66], [-3.77, 4.0, 14.66], [-3.77, 0.0, 16.54], [-1.88, 1.33, 16.54], [-1.88, 2.66, 18.43], [-3.77, 4.0, 18.43], [-3.77, 0.0, 20.31], [-1.88, 1.33, 20.31], [-1.88, 2.66, 22.2], [-3.77, 4.0, 22.2], [-3.16, 4.87, 24.24], [-1.86, 1.35, 24.04], [-1.88, 3.13, 25.71], [-4.04, 3.8, 25.98], [-3.01, 3.77, 27.9], [-2.0, 1.25, 27.52], [-9.41, 2.87, 7.98], [-11.29, 3.62, 6.91], [-11.29, 4.48, 8.95], [-9.41, 0.84, 9.05], [-9.42, 2.54, 10.52], [-0.0, 3.78, 11.09], [0.0, 0.0, 12.78], [-9.42, 1.33, 12.78], [-9.42, 2.66, 14.66], [0.0, 4.0, 14.66], [0.0, 0.0, 16.54], [-9.42, 1.33, 16.54], [-9.42, 2.66, 18.43], [0.0, 4.0, 18.43], [0.0, 0.0, 20.31], [-9.42, 1.33, 20.31], [-9.42, 2.66, 22.2], [0.0, 4.0, 22.2], [-0.5, 4.92, 24.31], [-9.59, 1.12, 23.93], [-8.77, 1.87, 25.98], [-10.96, 3.49, 25.83], [-0.58, 5.08, 26.97], [-9.76, 0.88, 27.73], [-6.7, 4.9, 49.09], [-9.92, 4.05, 48.48], [-7.96, 3.03, 48.52], [-10.98, 0.13, 48.05], [-6.38, 1.74, 47.68], [-9.46, 1.27, 47.9], [-5.69, 4.9, 46.35], [-10.55, 2.77, 46.31], [-7.88, 0.49, 46.27], [-8.38, 3.58, 46.04], [-6.56, 2.07, 44.77], [-9.18, 1.43, 44.7], [-10.99, 0.31, 44.14], [-8.14, 2.98, 44.23], [-7.17, 4.52, 43.78], [-9.75, 3.84, 43.63], [-7.86, 2.36, 42.39], [-8.5, 0.19, 42.21], [-5.67, 3.09, 42.12], [-10.68, 0.92, 41.94], [-6.91, 4.77, 40.71], [-9.98, 4.1, 40.56], [-8.15, 2.98, 40.12], [-10.97, 0.32, 40.12], [-6.32, 1.87, 39.68], [-9.38, 1.2, 39.53], [-5.61, 5.04, 38.3], [-10.63, 2.87, 38.12], [-7.8, 0.44, 38.03], [-8.44, 3.6, 37.85], [-6.55, 2.13, 36.61], [-9.13, 1.44, 36.46], [-10.97, 0.34, 36.03], [-8.15, 3.0, 36.03], [-7.17, 4.57, 35.6], [-9.75, 3.89, 35.45], [-7.87, 2.39, 34.23], [-8.52, 0.22, 34.05], [-5.67, 3.1, 34.0], [-10.7, 0.96, 33.71], [-6.91, 4.73, 32.7], [-9.94, 4.12, 32.42], [-8.11, 3.0, 31.87], [-10.93, 0.31, 31.88], [-6.36, 1.78, 31.43], [-9.36, 1.19, 31.25], [-5.74, 4.83, 30.33], [-10.53, 2.85, 29.82], [-7.76, 0.4, 29.79], [-8.35, 3.47, 29.59], [-1.05, 4.9, 49.09], [-4.27, 4.05, 48.48], [-2.31, 3.03, 48.52], [-5.32, 0.13, 48.05], [-0.73, 1.74, 47.68], [-3.81, 1.27, 47.9], [-0.03, 4.9, 46.35], [-4.9, 2.77, 46.31], [-2.23, 0.49, 46.27], [-2.72, 3.58, 46.04], [-0.91, 2.07, 44.77], [-3.52, 1.43, 44.7], [-5.34, 0.31, 44.14], [-2.48, 2.98, 44.23], [-1.52, 4.52, 43.78], [-4.09, 3.84, 43.63], [-2.21, 2.36, 42.39], [-2.85, 0.19, 42.21], [-0.02, 3.09, 42.12], [-5.03, 0.92, 41.94], [-1.26, 4.77, 40.71], [-4.33, 4.1, 40.56], [-2.5, 2.98, 40.12], [-5.32, 0.32, 40.12], [-0.66, 1.87, 39.68], [-3.73, 1.2, 39.53], [-11.27, 5.04, 38.3], [-4.98, 2.87, 38.12], [-2.15, 0.44, 38.03], [-2.79, 3.6, 37.85], [-0.9, 2.13, 36.61], [-3.47, 1.44, 36.46], [-5.32, 0.34, 36.03], [-2.5, 3.0, 36.03], [-1.52, 4.57, 35.6], [-4.09, 3.89, 35.45], [-2.19, 2.39, 34.22], [-2.86, 0.2, 34.01], [-0.01, 3.13, 33.95], [-5.04, 0.96, 33.78], [-1.28, 4.8, 32.48], [-4.27, 4.11, 32.47], [-2.47, 2.95, 31.92], [-5.37, 0.26, 31.99], [-0.63, 1.85, 31.35], [-3.79, 1.2, 31.34], [-11.28, 4.91, 30.17], [-4.96, 2.82, 29.98], [-2.14, 0.3, 30.11], [-2.82, 3.55, 29.7]], "relaxed_positions_A": [[-5.64, 2.87, 7.98], [-7.52, 3.62, 6.91], [-7.52, 4.48, 8.95], [-5.65, 0.84, 9.05], [-5.66, 2.54, 10.52], [-7.54, 3.78, 11.09], [-7.54, 0.0, 12.78], [-5.65, 1.33, 12.78], [-5.65, 2.66, 14.66], [-7.54, 4.0, 14.66], [-7.54, 0.0, 16.54], [-5.65, 1.33, 16.54], [-5.65, 2.66, 18.43], [-7.54, 4.0, 18.43], [-7.54, 0.0, 20.31], [-5.65, 1.33, 20.31], [-5.65, 2.66, 22.2], [-7.54, 4.0, 22.2], [-7.49, 0.36, 24.14], [-5.41, 1.14, 23.92], [-6.17, 1.93, 25.89], [-7.49, 3.85, 25.77], [-7.98, 3.48, 27.86], [-5.74, 1.17, 27.9], [-1.87, 2.87, 7.98], [-3.76, 3.62, 6.91], [-3.75, 4.48, 8.95], [-1.88, 0.84, 9.05], [-1.89, 2.54, 10.52], [-3.77, 3.78, 11.09], [-3.77, 0.0, 12.78], [-1.88, 1.33, 12.78], [-1.88, 2.66, 14.66], [-3.77, 4.0, 14.66], [-3.77, 0.0, 16.54], [-1.88, 1.33, 16.54], [-1.88, 2.66, 18.43], [-3.77, 4.0, 18.43], [-3.77, 0.0, 20.31], [-1.88, 1.33, 20.31], [-1.88, 2.66, 22.2], [-3.77, 4.0, 22.2], [-3.15, 4.89, 24.26], [-1.84, 1.37, 24.05], [-1.84, 3.17, 25.75], [-4.03, 3.78, 25.98], [-3.01, 3.77, 27.91], [-1.97, 1.27, 27.53], [-9.41, 2.87, 7.98], [-11.29, 3.62, 6.91], [-11.29, 4.48, 8.95], [-9.41, 0.84, 9.05], [-9.42, 2.54, 10.52], [-0.0, 3.78, 11.09], [0.0, 0.0, 12.78], [-9.42, 1.33, 12.78], [-9.42, 2.66, 14.66], [0.0, 4.0, 14.66], [0.0, 0.0, 16.54], [-9.42, 1.33, 16.54], [-9.42, 2.66, 18.43], [0.0, 4.0, 18.43], [0.0, 0.0, 20.31], [-9.42, 1.33, 20.31], [-9.42, 2.66, 22.2], [0.0, 4.0, 22.2], [-0.46, 4.94, 24.33], [-9.57, 1.11, 23.93], [-8.74, 1.86, 26.01], [-10.89, 3.48, 25.83], [-0.57, 5.07, 26.94], [-9.75, 0.89, 27.75], [-6.72, 4.91, 49.1], [-9.95, 4.06, 48.5], [-7.98, 3.04, 48.53], [-11.0, 0.14, 48.07], [-6.41, 1.75, 47.7], [-9.49, 1.28, 47.92], [-5.71, 4.91, 46.37], [-10.57, 2.78, 46.33], [-7.9, 0.5, 46.29], [-8.4, 3.59, 46.06], [-6.58, 2.08, 44.79], [-9.2, 1.44, 44.72], [-11.01, 0.32, 44.16], [-8.16, 2.99, 44.25], [-7.19, 4.53, 43.8], [-9.77, 3.85, 43.65], [-7.88, 2.37, 42.41], [-8.52, 0.2, 42.23], [-5.69, 3.1, 42.14], [-10.71, 0.93, 41.95], [-6.93, 4.78, 40.73], [-10.0, 4.11, 40.58], [-8.17, 2.99, 40.13], [-11.0, 0.33, 40.14], [-6.34, 1.88, 39.7], [-9.41, 1.21, 39.54], [-5.64, 5.05, 38.32], [-10.65, 2.88, 38.13], [-7.82, 0.45, 38.05], [-8.46, 3.61, 37.87], [-6.57, 2.14, 36.63], [-9.15, 1.45, 36.47], [-11.0, 0.35, 36.05], [-8.17, 3.01, 36.05], [-7.19, 4.58, 35.62], [-9.77, 3.9, 35.47], [-7.89, 2.4, 34.24], [-8.54, 0.23, 34.08], [-5.7, 3.11, 34.02], [-10.72, 0.96, 33.72], [-6.94, 4.74, 32.71], [-9.99, 4.1, 32.39], [-8.14, 3.01, 31.91], [-10.97, 0.31, 31.9], [-6.39, 1.79, 31.44], [-9.39, 1.2, 31.28], [-5.78, 4.84, 30.34], [-10.56, 2.86, 29.87], [-7.78, 0.41, 29.82], [-8.39, 3.5, 29.62], [-1.07, 4.91, 49.1], [-4.29, 4.06, 48.5], [-2.33, 3.04, 48.53], [-5.35, 0.14, 48.07], [-0.75, 1.75, 47.7], [-3.83, 1.28, 47.92], [-0.06, 4.91, 46.37], [-4.92, 2.78, 46.33], [-2.25, 0.5, 46.29], [-2.75, 3.59, 46.06], [-0.93, 2.08, 44.79], [-3.55, 1.44, 44.72], [-5.36, 0.32, 44.16], [-2.51, 2.99, 44.25], [-1.54, 4.53, 43.8], [-4.12, 3.85, 43.65], [-2.23, 2.37, 42.41], [-2.87, 0.2, 42.23], [-0.04, 3.1, 42.14], [-5.05, 0.93, 41.95], [-1.28, 4.78, 40.73], [-4.35, 4.11, 40.58], [-2.52, 2.99, 40.13], [-5.34, 0.33, 40.14], [-0.69, 1.88, 39.7], [-3.75, 1.21, 39.54], [-11.29, 5.05, 38.32], [-5.0, 2.88, 38.13], [-2.17, 0.45, 38.05], [-2.81, 3.61, 37.87], [-0.92, 2.14, 36.63], [-3.5, 1.45, 36.47], [-5.35, 0.35, 36.05], [-2.52, 3.01, 36.05], [-1.54, 4.58, 35.62], [-4.12, 3.9, 35.47], [-2.21, 2.4, 34.23], [-2.88, 0.22, 34.04], [-0.03, 3.13, 33.97], [-5.07, 0.96, 33.79], [-1.32, 4.81, 32.5], [-4.32, 4.1, 32.46], [-2.5, 2.95, 31.95], [-5.39, 0.26, 32.0], [-0.67, 1.85, 31.36], [-3.82, 1.2, 31.36], [-11.31, 4.93, 30.17], [-4.97, 2.84, 30.03], [-2.17, 0.31, 30.12], [-2.84, 3.56, 29.7]], "largest_force_eV_per_A": 0.068}, "notes_on_the_results": {"warnings": ["In the slab of Ca₃WO₆, the elements' potentials have shifted from the bulk's by amounts that differ by 0.36 eV, and their mean places its edges.", "The joined cell has rearranged, moving an atom of Cu in CuCl by 1.9 Å, and another search could end elsewhere.", "The crystals have begun to react or mix, and the values include that. These atoms have lost at least half of their shortest bonds to their own crystal, and are bonded to the other: 1 Cu of CuCl (from Cl to O) and 1 Cl of CuCl (from Cu to Ca)."]}, "run_times": ["structure search with the learned potential PET-MAD and D3 (172 atoms): 464 s on 16 vCPUs (Intel Xeon).", "r²SCAN+rVV10 potentials and edges of a bulk crystal in our DFT code, 2 runs (2 to 20 atoms): 4 to 10 s each on 16 vCPUs (AMD EPYC, Intel Xeon).", "HSE06 band edges of a bulk crystal in our DFT code (2 atoms): 5 s on 16 vCPUs (AMD EPYC).", "HSE06 band edges of a bulk crystal in our DFT code (20 atoms): 14 s on 60 vCPUs (Intel Xeon).", "r²SCAN+rVV10 relaxation of a slab in our DFT code, 5 runs (72 to 172 atoms): 51 to 1,844 s each on 16 vCPUs (AMD EPYC, Intel Xeon).", "r²SCAN+rVV10 single point of a slab in our DFT code, 5 runs (72 to 172 atoms): 80 to 399 s each on 16 vCPUs (Intel Xeon)."]}